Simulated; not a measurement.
{"reaction": "CrO2Cl2 + SiH3 → CrO2Cl + SiH3Cl", "what": "Abstraction in the gas: SiH3 takes Cl from Cr.", "about": "One reaction of two uncharged molecules in the gas. The first is a precursor for atomic layer or chemical vapour deposition, a fragment of one or the product of its earlier exchanges, and the other a co-reactant, etchant, by-product or radical that it may meet. Such reactions run where doses overlap, and are only analogues of those on a surface. The reaction was listed by rule, so the same pair may react faster in another way, and its molecules may never have been made. Each is taken as a monomer, though some, such as BH3 and many of Al's, dimerise. Formulas show which atoms are joined, and no multiple bonds.", "method": {"program": "PySCF 2.15.1, in Gaussian basis sets with density fitting. Elements beyond Kr have scalar-relativistic core potentials, and lighter ones no relativity.", "search": "The learned potential OrbMol-v2 searched each molecule's shapes, conformers and spins. It sought the path from random guesses with the bonds half made, and by drawing the free molecules together, and followed each saddle down on both sides. Isomers of one complex are taken to interconvert freely.", "structures": "The lowest few forms of each molecule and the lowest path's saddles were relaxed in ωB97X-D3(BJ), in def2-TZVP with def2-SVP on C and H. So were that path's intermediates, and the reactants' complex and the deepest one where the potential binds them by over 34 kJ/mol, in one whole spin. That functional also gave the harmonic vibrations (by finite differences), the dipoles, the Mayer bond orders and the Hirshfeld charges, whose free atoms are spherical, spin-restricted Hartree–Fock ones.", "energies": "Single points on those structures in def2-TZVPD, with no counterpoise correction. ωB97M-V is the main method, and each molecule has the spin that is lowest in it. Open shells are unrestricted, and so is a singlet saddle, pair's complex or molecule with a partly filled d shell, where ωB97X-D3(BJ) finds that lower. Those states were tested for stability only in that functional, from which the others start. The d⁰ molecules of Cr, Ru and Os were tested too, unless a doubt says otherwise, but are taken as open shells only where all four functionals prefer that by 8 kJ/mol or more, since exact exchange favours it. Other singlet molecules are restricted and untested. r²SCAN has no exact exchange, and usually puts barriers too low. Spin–orbit coupling is left out, but for the levels of free O, OH and halogen atoms, which are from separate first-order PBE0 runs in our DFT code.", "CCSD(T)": "On restricted Hartree–Fock orbitals with a frozen core, in def2-TZVPP, plus MP2's change on going to def2-QZVPP. It isn't extrapolated to a complete basis. Transition metals' outer s and p shells, and the d shells of Ga to Br and In to I, are correlated in these valence bases with no counterpoise correction, which overbinds their saddles and complexes (by up to 26 kJ/mol, or 39%, in a few tests in MP2).", "thermal_terms": "Ideal gases at 1 bar, of rigid rotors with unscaled harmonic vibrations, each in one conformer. The entropy of modes under about 100 cm⁻¹ is damped by Grimme's formula. All the methods share these terms.", "rates": "Transition-state theory from the free reactants over each saddle, with Eckart's tunnelling. That is in series with their meeting, as hard spheres 5 Å across, and with the products' parting, by detailed balance with such a meeting (or for a single product, with its falling apart at kT/h). They're forward rates, in the limit of high pressure, with any complex in a steady state. An error of 10 kJ/mol changes one eightfold at 300 °C. The shared entropies' error can be tenfold too, and isn't in the spread."}, "known_errors": ["Against measurements on small molecules, ωB97M-V missed three of our five marks. Its reaction enthalpies are off by 7 kJ/mol on average (8%) in 27 cases with no transition metal, which passed, and by 20 (24%) in 14 with one, which missed. Its 16 rates of abstraction are off threefold on average, which passed. Its 12 other rates are off twentyfold, and their changes between like cases by 106%, which missed. The worst are its only two of transition metals: Ti(NMe2)4 with NH3 is ten million times too slow, for no known reason, and Fe(CO)4 with H2, which changes spin, 20,000 times too fast. Its 20 activation energies are off by 7 kJ/mol (42%), which missed. In that order CCSD(T), which lacks that Ti case, is off by 6%, 16%, elevenfold, eightfold and 21%. Four more cases have no calculated rate. Nearly all the rates are of silanes and germanes, and none is of Mo, W, Ru, Rh or Ir, nor of an exchange between centres, a silylation, an addition to an oxo or a transfer of O.", "In 47 random cases with a rate, most of them small, a separate search from other random starts gave one over ten times higher in 1 (2%), by 300,000 times, and over ten times lower in 2.", "DFT refines only the potential's lowest saddle for a stage, unless that fails. "], "molecules": {"CrO2Cl2": {"spin": "singlet", "reacting_bonds": ["Cr–Cl 2.11 Å, order 1.05"], "charges_e": ["Cr +0.70"], "dipole_D": 0.34, "symmetry_number": 2}, "SiH3": {"spin": "doublet", "dipole_D": 0.01, "symmetry_number": 3}, "CrO2Cl": {"spin": "doublet", "charges_e": ["Cr +0.77"], "dipole_D": 0.92, "symmetry_number": 1}, "SiH3Cl": {"spin": "singlet", "reacting_bonds": ["Si–Cl 2.05 Å, order 1.13"], "charges_e": ["Si +0.34"], "dipole_D": 1.34, "symmetry_number": 3}}, "reaction_enthalpy_at_298_K_kJ_mol": {"ωB97M-V": -200.3, "PW6B95-D3(BJ)": -181.1, "PBE0-D3(BJ)": -167.5, "r²SCAN-D4": -115.6, "CCSD(T)": -163.5, "range": "84.7 kJ/mol, 51% of their mean size", "signs": "agree"}, "of_which_zero_point_kJ_mol": 5.3, "reaction_entropy_at_298_K_J_mol_K": 23.9, "ωB97M-V_reaction_free_energy_at_1_bar_kJ_mol": {"100 °C": -208.9, "200 °C": -210.7, "300 °C": -212.2, "400 °C": -213.7}, "paths": [{"whole_spin": "doublet", "tries": 72, "path": "The lowest found. A lower one may exist.", "stages": [{"saddle_between": "the reactants' complex and the products' complex, by descents in DFT", "imaginary_mode_cm-1": "924i", "enthalpy_over_the_free_reactants_at_298_K_kJ_mol": {"ωB97M-V": -7.8, "PW6B95-D3(BJ)": -29.3, "PBE0-D3(BJ)": -26.2, "r²SCAN-D4": -26.2, "CCSD(T)": 9.6, "range": "38.9 kJ/mol, 196% of their mean size", "signs": "differ"}, "of_which_zero_point_kJ_mol": 1.6, "entropy_at_298_K_J_mol_K": -131.2, "parting": ["Cr–Cl 2.12 Å, order 0.97"], "forming": ["Si–Cl 3.08 Å, order 0.11"], "charge_on_the_first_reactants_atoms_e": -0.02, "spin_on_them": 0.16, "structure_Å": "Cr 0.00 0.00 0.00; Cl -0.48 -0.27 2.04; Cl 1.93 0.85 -0.06; O -1.01 0.95 -0.65; O 0.00 -1.35 -0.72; Si 1.89 0.78 3.69; H 1.49 1.98 2.92; H 2.52 -0.28 2.88; H 0.87 0.30 4.65"}], "lowest_complexes_found": [{"what": "the products' complex", "enthalpy_over_the_free_reactants_at_298_K_kJ_mol": {"ωB97M-V": -275.6, "PW6B95-D3(BJ)": -254.0, "PBE0-D3(BJ)": -240.9, "r²SCAN-D4": -185.1, "range": "90.5 kJ/mol, 38% of their mean size", "signs": "agree"}, "entropy_at_298_K_J_mol_K": -132.6, "parting": ["Cr–Cl 2.36 Å, order 0.48"], "forming": ["Si–Cl 2.13 Å, order 0.85"], "charge_on_the_first_reactants_atoms_e": -0.24, "spin_on_them": 0.99}]}], "rates": {"°C": [100, 200, 300, 400], "log10_rate_constant_cm3_per_molecule_and_s": {"ωB97M-V": [-12.2, -12.3, -12.4, -12.4], "PW6B95-D3(BJ)": [-9.6, -10.1, -10.5, -10.7], "PBE0-D3(BJ)": [-9.8, -10.4, -10.7, -11.0], "r²SCAN-D4": [-9.9, -10.4, -10.7, -11.0], "CCSD(T)": [-14.5, -14.2, -13.9, -13.7], "range": [4.9, 4.1, 3.4, 3.0]}, "ωB97M-V_log10_chance_per_collision": [-2.9, -3.0, -3.1, -3.1], "ωB97M-V_limited_at_300_°C_by": "a saddle", "ωB97M-V_tunnelling_factor_at_the_highest_saddle": [1.0, 1.0, 1.0, 1.0]}, "doubts": ["Some of these results are doubtful; see the notes after them."], "notes_on_the_results": {"doubts": ["CCSD(T) is unsure for CrO2Cl, whose T1 diagnostic is 0.045.", "Its highest saddle lies below the free reactants in electronic energy, where transition-state theory overstates the rate."]}, "run_times": ["search over shapes, conformers and spins, with the learned potential OrbMol-v2, 4 runs (4 to 5 atoms): 12 to 19 s each on 4 vCPUs (AMD EPYC).", "ωB97X-D3(BJ) relaxations and vibrations, and single points in four functionals, in PySCF, 2 runs (5 atoms): 191 to 1,545 s each on 8 vCPUs (AMD EPYC, Intel Xeon).", "ωB97X-D3(BJ) relaxations and vibrations, and single points in four functionals, in PySCF, 2 runs (4 to 5 atoms): 22 to 37 s each on 4 vCPUs (AMD EPYC).", "ωB97X-D3(BJ) relaxations and vibrations, and single points in four functionals, in PySCF (4 atoms): 428 s on 16 vCPUs (AMD EPYC).", "search for a reaction's path, with the learned potential OrbMol-v2 (9 atoms): 103 s on 16 vCPUs (Intel Xeon).", "ωB97X-D3(BJ) single points along a path, and a saddle search from its top, in PySCF (9 atoms): 8,403 s on 8 vCPUs (AMD EPYC).", "ωB97X-D3(BJ) relaxation of a complex, its vibrations, and single points in four functionals, in PySCF (9 atoms): 1,132 s on 8 vCPUs (AMD EPYC).", "CCSD(T) in a triple-zeta basis, and MP2 in that and a quadruple-zeta one, in PySCF (9 atoms): 4,819 s on 16 vCPUs (AMD EPYC).", "CCSD(T) in a triple-zeta basis, and MP2 in that and a quadruple-zeta one, in PySCF, 2 runs (4 to 5 atoms): 278 to 903 s each on 8 vCPUs (AMD EPYC).", "CCSD(T) in a triple-zeta basis, and MP2 in that and a quadruple-zeta one, in PySCF, 2 runs (4 to 5 atoms): 16 to 24 s each on 4 vCPUs (AMD EPYC)."]}